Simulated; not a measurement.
{"material": "F-43m TiNiSn(110) on Cmcm MgTi₂O₅(001)", "family": "junctions of semiconductors and insulators", "design": {"substrate": "MgTi2O5", "film": "TiNiSn", "fit": 1}, "method": "One abrupt interface between two stoichiometric slabs in vacuum, at 0 K, with the film strained to the substrate. Indices are on the axes of each space group's standard setting. Each crystal was relaxed beforehand in r²SCAN+rVV10 in VASP. The learned potential PET-MAD ranked its faces and endings, and with D3 chose the arrangement, and but for magnetic metals and some other magnets set the film's thinning and inner displacements and each slab's far face, which DFT holds as they are. r²SCAN+rVV10 in our DFT code (PAW, 480 eV, dipole correction) relaxed up to 6 Å on each side of the interface, and the same atoms of each slab alone, for up to three pairs of endings. The values are those of the pair with the highest work of separation less the cost of its two cuts, which is the potential's less what the bare slabs gain in DFT. Band edges are those of the unstrained bulk crystals in HSE06, plus any spin–orbit shift from r²SCAN in VASP, lined up by the atoms' potentials in each slab's middle, and followed to the interface along any field there.", "check_against_measurements": {"summary": "The valence offsets were compared with published measurements on 103 pairs, whatever face was measured, and the conduction offsets on 40, many of them derived from measured gaps. They were 0.91 and 0.93 eV off (root mean square). Half of the valence offsets were within 0.38 eV, but 19 missed by over 1 eV, and the worst by 3.9 eV. Sorted afterwards, those with a face that is said to be made neutral by a partly filled plane, or with a warning of a field, did no better than predicting no change, and those with a gap of over 6 eV were about 1.2 eV off. The work and the dipole are unchecked. About a fifth of the library was added after this comparison: most of its magnets, ordered alloys and semimetals, every crystal of over 24 atoms, and those with Pr, Nd or a noble gas.", "properties": {"valence offset": {"bar": "missed, with a mean error in a change of 0.92 eV, against a bar of 0.35 and 1.76 for predicting no change", "least_change_taken_as_resolved": "0.95 eV"}, "conduction offset": {"bar": "missed, with a mean error in a change of 0.70 eV, against a bar of 0.35 and 1.42 for predicting no change", "least_change_taken_as_resolved": "0.95 eV"}}}, "known_limit": "Our DFT code often warns that a k-mesh, which is shifted off Γ, lacks the crystal's symmetry. For 107 bulk crystals with that warning, the HSE06 gaps were within 0.1 eV of VASP's. Its effect on the slabs is untested.", "warnings": ["Nothing tests how far the two crystals would react in time, or whether this interface could be grown. Other faces, endings or oxygen contents can give very different values."], "caution": "Some of these results are doubtful; see the notes after them.", "substrate": {"formula": "MgTi2O5", "space_group": "Cmcm", "lattice_lengths_A": [3.732, 9.705, 9.969], "face": "(001)", "cells_in_the_ending": 1, "outer_planes_before_relaxing": "O, TiO at 0.5 Å, TiO at 1.8 Å, O at 2.3 Å", "on_the_relaxed_bare_face": "each element's outermost atom lies at a depth of 0.0 Å for O, 0.7 Å for Ti and 3.6 Å for Mg", "hse06_gap_eV": 4.45, "r2scan_rvv10_gap_without_spin_orbit_coupling_eV": 3.23, "spin_orbit_coupling_included": false, "bare_ionisation_energy_eV": 8.08, "bare_electron_affinity_eV": 3.63}, "film": {"formula": "TiNiSn", "space_group": "F-43m", "lattice_lengths_A": [5.893, 5.893, 5.893], "face": "(110)", "cells_in_the_ending": 1, "outer_planes_before_relaxing": "TiNiSn, TiNiSn at 2.1 Å", "on_the_relaxed_bare_face": "each element's outermost atom lies at a depth of 0.0 Å for Sn, 0.4 Å for Ti and 0.4 Å for Ni", "note": "The lattice lengths are the unstrained crystal's, and the bare levels the strained film's.", "hse06_gap_eV": 0.6, "r2scan_rvv10_gap_without_spin_orbit_coupling_eV": 0.54, "spin_orbit_coupling_included": true, "bare_ionisation_energy_eV": 4.91, "bare_electron_affinity_eV": 4.32}, "fit": "3 cells of TiNiSn(110) on 4 of MgTi₂O₅(001), with [1-1-2] along [100], in 72.4 Å² and 227 atoms; the film is strained by +3.4% and −4.9% in the plane and +0.9% along its normal", "values": {"valence_offset_eV": 3.56, "conduction_offset_eV": -0.29, "work_of_separation_J_per_m2": 1.8, "shortest_distance_across_A": 1.89, "interface_dipole_eV": 0.4, "alignment": "straddling (type I), with the lower conduction edge in TiNiSn and the higher valence edge in TiNiSn"}, "standard_errors": {}, "definitions": {"valence_offset_eV": "The film's valence edge less the substrate's.", "conduction_offset_eV": "The film's conduction edge less the substrate's.", "work_of_separation_J_per_m2": "The energy to part the interface into two relaxed slabs, with the film still strained.", "shortest_distance_across_A": "The shortest distance between an atom of the substrate and one of the film.", "interface_dipole_eV": "How far joining raises the film's levels against the substrate's, from where a common vacuum level puts them."}, "search": ["the learned potential PET-MAD, with D3's dispersion, relaxed 32 placings of 2 pairs of endings, and has a work of separation of 1.91 J/m² for this one", "MgTi₂O₅ ends, before relaxing and in one cell of its face, in O, TiO at 0.5 Å, TiO at 1.8 Å, O at 2.3 Å", "TiNiSn ends, before relaxing and in one cell of its face, in TiNiSn, TiNiSn at 2.1 Å"], "other_endings": ["in the same DFT with MgTi₂O₅ ending in MgO, O at 1.4 Å, TiO at 1.8 Å, which ranks 0.62 J/m² behind: valence offset +3.57 eV, conduction offset −0.29 eV, dipole +2.23 eV and work of separation 1.19 J/m², with a bare ionisation energy of 6.25 eV for MgTi₂O₅ and Ti–O nearest across (its joined cell's furthest atom, of O, moved 0.88 Å; less sure, for next to no gap in the joined cell and states deep in a bare slab's gap)"], "bonding": "shortest distance across 1.89 Å (Ti–O, the film's atom first); contacts within 1.17 times their covalent radii and 0.7 Å of both atoms' shortest: Ti–O 5.5 per nm² at 1.89–2.11 Å, Ni–O 2.8 per nm² at 2.00–2.03 Å, Sn–O 1.4 per nm² at 2.19 Å, Ni–Ti 2.8 per nm² at 2.45–2.54 Å, Sn–Ti 2.8 per nm² at 2.80–2.87 Å", "structure": {"cell_A": [[-7.463, 0.0, 0.0], [0.0, -9.705, 0.0], [0.0, 0.0, 56.0]], "symbols": "Mg O O Ti O O Ti O Mg O O Ti O O Ti O Mg O O Ti O O Ti O Mg O O Ti O O Ti O Mg O O Ti O O Ti O Mg O O Ti O O Ti O Mg O O Ti O O Ti O Mg O O Ti O O Ti O Mg O O Ti O O Ti O Mg O O Ti O O Ti O Mg O O Ti O O Ti O Mg O O Ti O O Ti O Mg O O Ti O O Ti O Mg O O Ti O O Ti O Mg O O Ti O O Ti O Mg O O Ti O O Ti O Ti Ni Sn Ti Ni Sn Ti Ni Sn Ti Ni Sn Ti Ni Sn Ti Ni Sn Ti Ni Sn Ti Ni Sn Ti Ni Sn Ti Ni Sn Ti Ni Sn Ti Ni Sn Ti Ni Sn Ti Ni Sn Ti Ni Sn Ti Ni Sn Ti Ni Sn Ti Ni Sn Ti Ni Sn Ti Ni Sn Ti Ni Sn Ti Ni Sn Ti Ni Sn Ti Ni Sn Ti Ni Sn Ti Ni Sn Ti Ni Sn Ti Ni Sn Ti Ni Sn Ti Ni Sn Ti Ni Sn Ti Ni Sn Ti Ni Sn", "substrate_atoms": 128, "positions_from_the_learned_potential_A": [[-1.87, -2.83, 7.3], [-3.73, -2.23, 7.17], [-1.87, -4.42, 8.39], [-3.73, -1.31, 8.87], [-1.87, -1.78, 9.02], [-3.73, -3.07, 10.2], [-1.86, -3.59, 10.27], [-3.73, -0.45, 10.71], [-3.73, -1.91, 12.07], [-1.87, -2.74, 12.07], [-3.73, -0.46, 13.43], [-1.87, -3.56, 13.9], [-3.73, -3.04, 13.94], [-1.87, -1.81, 15.19], [-3.73, -1.29, 15.23], [-1.87, -4.4, 15.7], [-1.87, -2.95, 17.06], [-3.73, -2.12, 17.06], [-1.87, -4.4, 18.42], [-3.73, -1.29, 18.88], [-1.87, -1.81, 18.93], [-3.73, -3.04, 20.17], [-1.87, -3.56, 20.21], [-3.73, -0.46, 20.68], [-3.81, -1.86, 22.02], [-1.88, -2.61, 22.04], [-3.91, -0.52, 23.48], [-1.85, -3.38, 23.7], [-3.74, -3.17, 24.01], [-1.83, -1.93, 24.95], [-3.68, -1.51, 25.27], [-1.76, -5.35, 26.53], [-0.0, -7.68, 7.3], [-1.86, -7.08, 7.17], [-0.0, -9.27, 8.39], [-1.87, -6.17, 8.87], [-0.0, -6.63, 9.02], [-1.87, -7.93, 10.2], [-7.46, -8.44, 10.27], [-1.87, -5.31, 10.71], [-1.87, -6.76, 12.07], [-7.46, -7.59, 12.07], [-1.87, -5.31, 13.43], [-7.46, -8.41, 13.9], [-1.87, -7.9, 13.94], [-0.0, -6.66, 15.19], [-1.87, -6.15, 15.23], [-0.0, -9.25, 15.7], [-0.0, -7.8, 17.06], [-1.87, -6.97, 17.06], [-0.0, -9.25, 18.42], [-1.87, -6.15, 18.88], [-0.0, -6.66, 18.93], [-1.87, -7.9, 20.17], [-7.46, -8.41, 20.21], [-1.87, -5.31, 20.68], [-1.86, -6.78, 22.01], [-7.45, -7.59, 22.08], [-1.84, -5.24, 23.53], [-7.44, -8.48, 23.92], [-1.87, -7.97, 23.86], [-0.04, -6.73, 25.27], [-1.93, -6.34, 24.96], [-0.25, -9.29, 25.67], [-5.6, -2.83, 7.3], [-7.46, -2.23, 7.17], [-5.6, -4.42, 8.39], [-0.0, -1.31, 8.87], [-5.6, -1.78, 9.02], [-0.0, -3.07, 10.2], [-5.6, -3.59, 10.27], [-7.46, -0.45, 10.71], [0.0, -1.91, 12.07], [-5.6, -2.74, 12.07], [0.0, -0.46, 13.43], [-5.6, -3.56, 13.9], [-0.0, -3.04, 13.94], [-5.6, -1.81, 15.19], [-0.0, -1.29, 15.23], [-5.6, -4.4, 15.7], [-5.6, -2.95, 17.06], [-0.0, -2.12, 17.06], [-5.6, -4.4, 18.42], [-0.0, -1.29, 18.88], [-5.6, -1.81, 18.93], [-0.0, -3.04, 20.17], [-5.6, -3.56, 20.21], [0.0, -0.46, 20.68], [-7.37, -1.88, 22.01], [-5.58, -2.81, 22.11], [-7.26, -0.49, 23.41], [-5.61, -3.64, 23.91], [-7.43, -3.11, 23.91], [-5.6, -1.93, 25.41], [-0.0, -1.35, 25.19], [-5.74, -4.47, 25.91], [-3.73, -7.68, 7.3], [-5.6, -7.08, 7.17], [-3.73, -9.27, 8.39], [-5.6, -6.17, 8.87], [-3.73, -6.63, 9.02], [-5.6, -7.93, 10.2], [-3.73, -8.44, 10.27], [-5.6, -5.31, 10.71], [-5.6, -6.76, 12.07], [-3.73, -7.59, 12.07], [-5.6, -5.31, 13.43], [-3.73, -8.41, 13.9], [-5.6, -7.9, 13.94], [-3.73, -6.66, 15.19], [-5.6, -6.15, 15.23], [-3.73, -9.25, 15.7], [-3.73, -7.8, 17.06], [-5.6, -6.97, 17.06], [-3.73, -9.25, 18.42], [-5.6, -6.15, 18.88], [-3.73, -6.66, 18.93], [-5.6, -7.9, 20.17], [-3.73, -8.41, 20.21], [-5.6, -5.31, 20.68], [-5.61, -6.76, 22.05], [-3.75, -7.62, 22.1], [-5.62, -5.36, 23.5], [-3.77, -8.49, 23.89], [-5.61, -7.97, 24.02], [-3.73, -6.74, 25.11], [-5.62, -6.3, 25.28], [-3.49, -9.38, 25.74], [-3.03, -9.57, 48.53], [-0.57, -8.75, 48.52], [-5.55, -8.04, 48.83], [-6.83, -9.51, 46.59], [-4.33, -8.69, 46.56], [-4.37, -1.48, 46.52], [-3.11, -9.51, 44.44], [-0.6, -8.69, 44.45], [-5.6, -7.95, 44.47], [-6.84, -9.51, 42.37], [-4.34, -8.69, 42.36], [-4.36, -1.48, 42.37], [-3.11, -9.51, 40.26], [-0.61, -8.69, 40.26], [-5.6, -7.95, 40.26], [-6.84, -9.51, 38.16], [-4.34, -8.69, 38.16], [-4.36, -1.48, 38.16], [-3.11, -9.51, 36.06], [-0.61, -8.69, 36.06], [-5.6, -7.95, 36.06], [-6.84, -9.51, 33.96], [-4.34, -8.69, 33.96], [-4.36, -1.48, 33.96], [-3.11, -9.5, 31.84], [-0.61, -8.67, 31.84], [-5.6, -7.96, 31.87], [-6.83, -9.52, 29.76], [-4.31, -8.69, 29.77], [-4.4, -1.5, 29.78], [-3.09, -9.51, 27.58], [-0.6, -8.79, 27.57], [-5.59, -7.96, 27.72], [-5.52, -3.1, 48.53], [-3.06, -2.28, 48.52], [-0.58, -1.57, 48.83], [-1.85, -3.04, 46.59], [-6.82, -2.22, 46.56], [-6.86, -4.71, 46.52], [-5.6, -3.04, 44.44], [-3.09, -2.22, 44.45], [-0.62, -1.48, 44.47], [-1.86, -3.04, 42.37], [-6.83, -2.22, 42.36], [-6.84, -4.72, 42.37], [-5.6, -3.04, 40.26], [-3.1, -2.22, 40.26], [-0.62, -1.48, 40.26], [-1.86, -3.04, 38.16], [-6.83, -2.22, 38.16], [-6.84, -4.72, 38.16], [-5.6, -3.04, 36.06], [-3.1, -2.22, 36.06], [-0.62, -1.48, 36.06], [-1.86, -3.04, 33.96], [-6.83, -2.22, 33.96], [-6.84, -4.72, 33.96], [-5.61, -3.05, 31.88], [-3.1, -2.22, 31.89], [-0.63, -1.44, 31.91], [-1.85, -3.05, 29.91], [-6.83, -2.21, 29.87], [-6.8, -4.68, 29.7], [-5.61, -2.9, 27.25], [-3.26, -2.12, 27.68], [-0.72, -1.67, 27.84], [-0.55, -6.34, 48.53], [-5.54, -5.52, 48.52], [-3.07, -4.81, 48.83], [-4.34, -6.27, 46.59], [-1.84, -5.46, 46.56], [-1.88, -7.95, 46.52], [-0.62, -6.28, 44.44], [-5.58, -5.45, 44.45], [-3.11, -4.71, 44.47], [-4.35, -6.28, 42.37], [-1.85, -5.45, 42.36], [-1.87, -7.95, 42.37], [-0.62, -6.28, 40.26], [-5.58, -5.45, 40.26], [-3.11, -4.72, 40.26], [-4.35, -6.28, 38.16], [-1.85, -5.45, 38.16], [-1.87, -7.95, 38.16], [-0.62, -6.28, 36.06], [-5.58, -5.45, 36.06], [-3.11, -4.72, 36.06], [-4.35, -6.28, 33.96], [-1.85, -5.45, 33.96], [-1.87, -7.95, 33.96], [-0.6, -6.26, 31.84], [-5.59, -5.46, 31.85], [-3.12, -4.73, 31.88], [-4.35, -6.3, 29.8], [-1.8, -5.47, 29.79], [-1.84, -7.96, 29.7], [-0.51, -6.32, 27.61], [-5.56, -5.42, 27.63], [-3.21, -4.55, 27.91]], "relaxed_positions_A": [[-1.87, -2.83, 7.3], [-3.73, -2.23, 7.17], [-1.87, -4.42, 8.39], [-3.73, -1.31, 8.87], [-1.87, -1.78, 9.02], [-3.73, -3.07, 10.2], [-1.86, -3.59, 10.27], [-3.73, -0.45, 10.71], [-3.73, -1.91, 12.07], [-1.87, -2.74, 12.07], [-3.73, -0.46, 13.43], [-1.87, -3.56, 13.9], [-3.73, -3.04, 13.94], [-1.87, -1.81, 15.19], [-3.73, -1.29, 15.23], [-1.87, -4.4, 15.7], [-1.87, -2.95, 17.06], [-3.73, -2.12, 17.06], [-1.87, -4.4, 18.42], [-3.73, -1.29, 18.88], [-1.87, -1.81, 18.93], [-3.73, -3.04, 20.17], [-1.87, -3.56, 20.21], [-3.73, -0.46, 20.68], [-3.83, -1.89, 22.03], [-1.88, -2.65, 22.04], [-3.9, -0.53, 23.43], [-1.86, -3.4, 23.72], [-3.75, -3.16, 24.0], [-1.83, -1.93, 24.95], [-3.7, -1.49, 25.27], [-1.71, -5.28, 26.46], [-0.0, -7.68, 7.3], [-1.86, -7.08, 7.17], [-0.0, -9.27, 8.39], [-1.87, -6.17, 8.87], [-0.0, -6.63, 9.02], [-1.87, -7.93, 10.2], [-7.46, -8.44, 10.27], [-1.87, -5.31, 10.71], [-1.87, -6.76, 12.07], [-7.46, -7.59, 12.07], [-1.87, -5.31, 13.43], [-7.46, -8.41, 13.9], [-1.87, -7.9, 13.94], [0.0, -6.66, 15.19], [-1.87, -6.15, 15.23], [0.0, -9.25, 15.7], [0.0, -7.8, 17.06], [-1.87, -6.97, 17.06], [0.0, -9.25, 18.42], [-1.87, -6.15, 18.88], [0.0, -6.66, 18.93], [-1.87, -7.9, 20.17], [-7.46, -8.41, 20.21], [-1.87, -5.31, 20.68], [-1.86, -6.78, 22.02], [-7.45, -7.59, 22.04], [-1.85, -5.25, 23.52], [-7.42, -8.45, 23.9], [-1.86, -7.98, 23.8], [-0.0, -6.74, 25.12], [-1.9, -6.38, 24.97], [-0.28, -9.25, 25.62], [-5.6, -2.83, 7.3], [-7.46, -2.23, 7.17], [-5.6, -4.42, 8.39], [-0.0, -1.31, 8.87], [-5.6, -1.78, 9.02], [-0.0, -3.07, 10.2], [-5.6, -3.59, 10.27], [-7.46, -0.45, 10.71], [0.0, -1.91, 12.07], [-5.6, -2.74, 12.07], [0.0, -0.46, 13.43], [-5.6, -3.56, 13.9], [0.0, -3.04, 13.94], [-5.6, -1.81, 15.19], [0.0, -1.29, 15.23], [-5.6, -4.4, 15.7], [-5.6, -2.95, 17.06], [0.0, -2.12, 17.06], [-5.6, -4.4, 18.42], [0.0, -1.29, 18.88], [-5.6, -1.81, 18.93], [0.0, -3.04, 20.17], [-5.6, -3.56, 20.21], [0.0, -0.46, 20.68], [-7.36, -1.9, 22.02], [-5.58, -2.83, 22.07], [-7.22, -0.49, 23.39], [-5.62, -3.69, 23.98], [-7.44, -3.1, 23.89], [-5.64, -1.88, 25.44], [-0.02, -1.31, 25.13], [-5.76, -4.44, 25.85], [-3.73, -7.68, 7.3], [-5.6, -7.08, 7.17], [-3.73, -9.27, 8.39], [-5.6, -6.17, 8.87], [-3.73, -6.63, 9.02], [-5.6, -7.93, 10.2], [-3.73, -8.44, 10.27], [-5.6, -5.31, 10.71], [-5.6, -6.76, 12.07], [-3.73, -7.59, 12.07], [-5.6, -5.31, 13.43], [-3.73, -8.41, 13.9], [-5.6, -7.9, 13.94], [-3.73, -6.66, 15.19], [-5.6, -6.15, 15.23], [-3.73, -9.25, 15.7], [-3.73, -7.8, 17.06], [-5.6, -6.97, 17.06], [-3.73, -9.25, 18.42], [-5.6, -6.15, 18.88], [-3.73, -6.66, 18.93], [-5.6, -7.9, 20.17], [-3.73, -8.41, 20.21], [-5.6, -5.31, 20.68], [-5.59, -6.77, 22.04], [-3.74, -7.62, 22.04], [-5.58, -5.37, 23.47], [-3.75, -8.53, 23.88], [-5.57, -7.99, 23.97], [-3.71, -6.72, 25.09], [-5.6, -6.32, 25.27], [-3.49, -9.34, 25.69], [-3.05, -9.53, 48.52], [-0.58, -8.7, 48.5], [-5.57, -7.99, 48.82], [-6.84, -9.46, 46.58], [-4.35, -8.64, 46.55], [-4.39, -1.43, 46.51], [-3.13, -9.47, 44.43], [-0.62, -8.64, 44.43], [-5.62, -7.9, 44.46], [-6.85, -9.46, 42.35], [-4.36, -8.64, 42.35], [-4.37, -1.43, 42.35], [-3.12, -9.46, 40.25], [-0.62, -8.64, 40.25], [-5.62, -7.9, 40.25], [-6.85, -9.46, 38.15], [-4.36, -8.64, 38.15], [-4.37, -1.43, 38.15], [-3.12, -9.46, 36.05], [-0.62, -8.64, 36.05], [-5.62, -7.9, 36.05], [-6.85, -9.46, 33.95], [-4.36, -8.64, 33.95], [-4.37, -1.43, 33.95], [-3.13, -9.46, 31.83], [-0.63, -8.62, 31.82], [-5.62, -7.91, 31.85], [-6.85, -9.45, 29.74], [-4.35, -8.63, 29.76], [-4.41, -1.45, 29.74], [-3.14, -9.41, 27.55], [-0.68, -8.7, 27.53], [-5.64, -7.91, 27.66], [-5.54, -3.06, 48.52], [-3.07, -2.23, 48.5], [-0.59, -1.52, 48.82], [-1.87, -2.99, 46.58], [-6.84, -2.17, 46.55], [-6.87, -4.67, 46.51], [-5.62, -3.0, 44.43], [-3.11, -2.17, 44.43], [-0.64, -1.43, 44.46], [-1.88, -2.99, 42.35], [-6.84, -2.17, 42.35], [-6.86, -4.67, 42.35], [-5.61, -2.99, 40.25], [-3.11, -2.17, 40.25], [-0.64, -1.43, 40.25], [-1.88, -2.99, 38.15], [-6.84, -2.17, 38.15], [-6.86, -4.67, 38.15], [-5.61, -2.99, 36.05], [-3.11, -2.17, 36.05], [-0.64, -1.43, 36.05], [-1.88, -2.99, 33.95], [-6.84, -2.17, 33.95], [-6.86, -4.67, 33.95], [-5.61, -2.99, 31.86], [-3.12, -2.17, 31.87], [-0.64, -1.41, 31.88], [-1.88, -3.0, 29.88], [-6.85, -2.15, 29.82], [-6.82, -4.61, 29.71], [-5.62, -2.86, 27.24], [-3.3, -2.07, 27.61], [-0.75, -1.59, 27.81], [-0.56, -6.29, 48.52], [-5.56, -5.47, 48.5], [-3.08, -4.76, 48.82], [-4.36, -6.23, 46.58], [-1.86, -5.41, 46.55], [-1.9, -7.9, 46.51], [-0.64, -6.23, 44.43], [-5.6, -5.4, 44.43], [-3.13, -4.67, 44.46], [-4.37, -6.23, 42.35], [-1.87, -5.41, 42.35], [-1.88, -7.9, 42.35], [-0.64, -6.23, 40.25], [-5.6, -5.41, 40.25], [-3.13, -4.67, 40.25], [-4.37, -6.23, 38.15], [-1.87, -5.41, 38.15], [-1.88, -7.9, 38.15], [-0.64, -6.23, 36.05], [-5.6, -5.41, 36.05], [-3.13, -4.67, 36.05], [-4.37, -6.23, 33.95], [-1.87, -5.41, 33.95], [-1.88, -7.9, 33.95], [-0.62, -6.22, 31.83], [-5.61, -5.41, 31.84], [-3.14, -4.69, 31.86], [-4.38, -6.23, 29.74], [-1.84, -5.43, 29.76], [-1.88, -7.92, 29.69], [-0.59, -6.21, 27.69], [-5.59, -5.36, 27.63], [-3.21, -4.49, 27.85]], "largest_force_eV_per_A": 0.03}, "notes_on_the_results": {"warnings": ["Alone, the slab of TiNiSn has states deep in its gap, as a face that isn't fully reconstructed does. Its bare levels, the dipole and the work may therefore be far from a real surface's, and so may the line-up where the crystals hardly bond.", "The crystals have begun to react or mix, and the values include that. These atoms have lost at least half of their shortest bonds to their own crystal, and are bonded to the other: 1 O of MgTi₂O₅ (from Ti to Ti)."]}, "run_times": ["structure search with the learned potential PET-MAD and D3 (227 atoms): 523 s on 16 vCPUs (AMD EPYC).", "r²SCAN+rVV10 potentials and edges of a bulk crystal in our DFT code, 2 runs (3 to 16 atoms): 7 to 15 s each on 16 vCPUs (AMD EPYC, Intel Xeon).", "HSE06 band edges of a bulk crystal in our DFT code, 2 runs (3 to 16 atoms): 9 to 21 s each on 16 vCPUs (Intel Xeon).", "r²SCAN+rVV10 relaxation of a slab in our DFT code, 5 runs (99 to 227 atoms): 62 to 1,639 s each on 16 vCPUs (AMD EPYC, Intel Xeon).", "r²SCAN+rVV10 single point of a slab in our DFT code, 5 runs (99 to 227 atoms): 94 to 762 s each on 16 vCPUs (AMD EPYC, Intel Xeon)."]}